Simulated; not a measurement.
{"property": "segregation of a dopant, solute or vacancy to a planar fault", "host": "TaSi2", "host_structure": "C40", "fault": "stacking fault on (0 0 0 1), with a shift of 1/6[2 -1 -1 0]", "guest": "B on a site of Si", "series": ["Guests on sites of Si at the stacking fault on (0 0 0 1), with a shift of 1/6[2 -1 -1 0] in C40 TaSi2"], "definition": "A segregation energy is that of the cell with the guest at a site, less that with it at the reference, 12.1 Å from the fault's middle. A negative one means that the fault binds the guest.", "method": "r²SCAN, with plane waves and PAW, in a fixed periodic cell of 144 sites, in which the faults lie 26 Å apart and the guest 9.6 Å from its images. The learned potential PET-MAD, which knows no charge, relaxed 15 starts, with the guest or its neighbours pushed off each site. r²SCAN relaxed every atom, from each ideal site, keeping each start's symmetry. The plane waves faded out smoothly about a cutoff of 330 eV, with Gaussian smearing of 0.2 eV, and energies are taken to zero width. It was relaxed on 3×3×1 k-points, and its energy is on 8×8×2. The DFT code's search for lower electronic states ran on each final structure, on the coarser mesh, and included magnetic ones. PBEsol and RPBE repeated the main sites as single points on r²SCAN's structures, at 300 and 300 eV. The structures were scaled by 0.998 for PBEsol and 1.011 for RPBE, which brings the pure host to that functional's own volume. There is no spin–orbit coupling, and no vibration or temperature. Neighbours are listed out to 3.11 Å, or to 1.22 times the nearest one's distance if that is more.", "known_errors": "These segregation energies haven't been checked against measurements. Wider or longer cells, or denser k-meshes, moved the energies of ten substitutional solutes in nonmagnetic elemental metals by 0.005 eV (5%) on average, and at most by 0.02. Larger cells weren't tried in compounds. A search with three times the starts and no symmetry changed one of 13 cases drawn at random, none of them an interstitial, by over 0.01 eV. That was Ni in TiN, by 0.06, which can leave its site in several directions. A metal's expansion is an estimate, corrected by the finer mesh's stress and a guessed stiffness, and can differ by 0.05 Å from its relaxed structure's.", "segregation_energy_on_the_site_nearest_the_fault's_middle_eV": {"r2SCAN": 0.118, "PBEsol": 0.139, "RPBE": 0.12}, "agreement": "The methods agree on the sign. They span 0.021, or 17% of their mean size.", "lowest_site_near_the_fault": {"height_ang": -3.31, "segregation_energy_eV": {"r2SCAN": -0.013, "PBEsol": -0.01, "RPBE": -0.007}}, "sites": [{"height_ang": -1.11, "segregation_energy_eV": {"r2SCAN": 0.118, "PBEsol": 0.139, "RPBE": 0.12}, "r2SCAN": {"without_the_guest": {"neighbours_ang": "2 Si at 2.553, 1 Si at 2.600, 1 Ta at 2.623, 1 Ta at 2.635, 1 Ta at 2.698, 1 Ta at 2.718, 1 Si at 2.848, 1 Ta at 2.861, 1 Si at 2.885", "bader_charge_e": -0.46}, "neighbours_ang": "1 Si at 2.297, 1 Si at 2.304, 1 Ta at 2.512, 1 Ta at 2.582, 1 Si at 2.630, 1 Ta at 2.678, 1 Ta at 2.695, 1 Si at 2.854, 1 Ta at 2.952, 1 Si at 2.968", "move_off_the_site_ang": 0.17, "bader_charge_e": -0.82, "segregation_on_the_coarser_mesh_eV": 0.12}}, {"height_ang": 1.13, "segregation_energy_eV": {"r2SCAN": 0.454, "PBEsol": 0.439, "RPBE": 0.43}, "r2SCAN": {"without_the_guest": {"neighbours_ang": "2 Si at 2.601, 1 Ta at 2.662, 1 Ta at 2.677, 1 Si at 2.707, 2 Ta at 2.745, 2 Si at 2.784, 1 Ta at 2.783", "bader_charge_e": -0.48}, "neighbours_ang": "1 Si at 2.425, 1 Si at 2.457, 1 Si at 2.470, 1 Ta at 2.579, 1 Ta at 2.602, 1 Ta at 2.657, 1 Ta at 2.722, 1 Si at 2.851, 1 Si at 2.895, 1 Ta at 2.935", "move_off_the_site_ang": 0.17, "bader_charge_e": -0.79, "segregation_on_the_coarser_mesh_eV": 0.442}}, {"height_ang": -3.31, "segregation_energy_eV": {"r2SCAN": -0.013, "PBEsol": -0.01, "RPBE": -0.007}, "r2SCAN": {"without_the_guest": {"neighbours_ang": "1 Si at 2.538, 1 Si at 2.553, 1 Si at 2.574, 1 Ta at 2.582, 1 Ta at 2.606, 2 Ta at 2.713, 1 Ta at 2.849, 1 Si at 2.850, 1 Si at 2.858", "bader_charge_e": -0.48}, "neighbours_ang": "1 Si at 2.395, 1 Si at 2.424, 1 Si at 2.441, 1 Ta at 2.521, 1 Ta at 2.544, 1 Ta at 2.669, 1 Ta at 2.693, 1 Si at 2.841, 1 Ta at 2.845, 1 Si at 2.864", "move_off_the_site_ang": 0.03, "bader_charge_e": -0.8, "segregation_on_the_coarser_mesh_eV": -0.002}}, {"height_ang": -12.06, "segregation_energy_eV": {"r2SCAN": 0.003}, "r2SCAN": {"without_the_guest": {"neighbours_ang": "2 Si at 2.549, 2 Ta at 2.604, 1 Si at 2.622, 2 Ta at 2.724, 1 Ta at 2.825, 2 Si at 2.828", "bader_charge_e": -0.47}, "neighbours_ang": "1 Si at 2.428, 1 Si at 2.433, 1 Si at 2.514, 2 Ta at 2.535, 2 Ta at 2.705, 1 Ta at 2.791, 2 Si at 2.809", "move_off_the_site_ang": 0.01, "bader_charge_e": -0.78, "segregation_on_the_coarser_mesh_eV": 0.004}}, {"height_ang": 12.11, "role": "the reference", "stands_at_eV": 0.0, "r2SCAN": {"without_the_guest": {"neighbours_ang": "2 Si at 2.550, 2 Ta at 2.604, 1 Si at 2.623, 2 Ta at 2.724, 1 Ta at 2.825, 2 Si at 2.827", "bader_charge_e": -0.47}, "neighbours_ang": "1 Si at 2.426, 1 Si at 2.433, 1 Si at 2.518, 2 Ta at 2.534, 2 Ta at 2.706, 1 Ta at 2.789, 2 Si at 2.807", "move_off_the_site_ang": 0.0, "bader_charge_e": -0.78}}], "change_in_the_fault's_energy_for_each_percent_of_those_sites_mJ_per_m2": {"about": "It's an estimate for dilute guests spread at random, with no segregation. One part sums the energies on the 3 atomic planes of Si nearest the fault, and is uncertain by about 0.2, from the reference alone. The other is from the fault's own stress, as each per cent changes the lattice by −0.084%, taken as alike along all axes.", "r2SCAN": 4.6, "its_parts": {"from_the_sites": 9.1, "from_the_lattice": -4.4}}, "relaxation_volume_at_the_reference_from_the_cell's_pressure_r2SCAN_ang3": -5.5, "clean_fault_r2SCAN": {"energy_mJ_per_m2": 368, "expansion_along_the_normal_ang": 0.12, "volume_for_each_site_ang3": 14.46}, "perfect_crystal_r2SCAN": {"space_group": "P6_222 (180)", "unstrained_cell_to_which_the_indices_refer": {"a_ang": 4.776, "b_ang": 4.776, "c_ang": 6.558, "alpha": 90.0, "beta": 90.0, "gamma": 120.0}, "bulk_modulus_at_fixed_shape_and_sites_GPa": 196}, "structures_r2SCAN": {"about": "The atoms are those nearest the guest, in Å from it, with z along the fault's normal.", "cell_ang": [[9.552, 0.0, 0.0], [-4.776, 8.273, 0.0], [-1.194, 2.068, 26.35]], "at_a_height_of_-1.11_ang": ["B 0.000 0.000 0.000", "Si 0.062 -2.292 0.137", "Si -1.092 -0.358 -1.997", "Ta 1.233 0.877 -2.005", "Ta -2.315 -1.138 0.089", "Si 1.210 -0.429 2.295", "Ta 2.424 -1.135 0.066", "Ta -1.122 0.880 2.287", "Si -2.300 1.687 0.116", "Ta 0.053 2.951 0.078", "Si 2.437 1.687 0.145", "Si 1.251 -1.957 -2.076", "Si -1.134 2.195 -2.075", "Si -1.140 -1.887 2.359", "Si 1.240 2.235 2.345", "Ta -1.133 -3.233 -2.049", "Ta 1.243 -3.234 2.331", "Ta -3.526 0.906 -2.058", "Si 3.638 -0.382 -2.072", "Si -3.531 -0.451 2.358", "Ta 0.055 -1.160 -4.240", "Ta 3.639 0.900 2.341", "Si 1.250 3.754 -2.066", "Si -3.515 -1.938 -2.063", "Si 0.005 1.562 -4.239", "Si -1.144 3.684 2.354", "Si 0.033 0.135 4.557", "Si -2.338 -4.027 0.132", "Si 2.428 -4.025 0.125"], "at_the_reference": ["B 0.000 0.000 0.000", "Si 0.004 1.243 2.084", "Si -1.077 -0.628 -2.089", "Si -2.182 1.258 -0.002", "Ta 0.058 -1.390 2.118", "Ta 1.231 0.642 -2.119", "Ta 0.071 2.704 -0.014", "Ta -2.308 -1.416 0.011", "Ta 2.415 -1.396 -0.002", "Si 2.486 1.301 0.017", "Si 0.115 -2.805 -0.020", "Si -2.270 -0.001 2.181", "Si -1.136 1.963 -2.186", "Si 2.510 0.001 2.178", "Si 1.254 -2.177 -2.183", "Ta -2.326 2.721 2.169", "Ta -3.520 0.652 -2.171", "Ta 2.451 2.721 2.181", "Ta -1.133 -3.485 -2.183", "Si 2.389 -2.829 2.171", "Si 3.642 -0.657 -2.177", "Si 1.256 3.480 -2.186", "Si -2.387 -2.831 2.181", "Si -1.127 -0.665 4.351", "Si 0.014 1.303 -4.358", "Ta 1.250 0.655 4.351", "Ta 0.055 -1.414 -4.355", "Si 0.116 4.122 2.172", "Si -3.513 -2.164 -2.177", "Si 3.633 1.958 -2.177"]}, "run_times": ["r²SCAN relaxation of the perfect crystal, in the DFT code (9 atoms): 55 s on 8 vCPUs (AMD EPYC).", "a search of a boundary's structures on the learned potential PET-MAD (36 atoms): 29 s on 16 vCPUs (AMD EPYC).", "r²SCAN relaxation of a fault, with single points of it and of the perfect crystal, in the DFT code (36 atoms): 494 s on 16 vCPUs (AMD EPYC).", "a search of a guest's sites and forms on the learned potential PET-MAD (144 atoms): 79 s on 16 vCPUs (AMD EPYC).", "r²SCAN runs of the wide cell without a guest, in the DFT code, 2 runs (144 atoms): 190 to 1,024 s each on 16 vCPUs (AMD EPYC, Intel Xeon).", "r²SCAN relaxation and single point of a guest at one site, in the DFT code, 5 runs (144 atoms): 994 to 2,046 s each on 16 vCPUs (AMD EPYC, Intel Xeon).", "PBEsol search for the perfect crystal's volume, in the DFT code (9 atoms): 19 s on 8 vCPUs (AMD EPYC).", "PBEsol single points on r²SCAN's structures, in the DFT code, 4 runs (144 atoms): 531 to 1,429 s each on 16 vCPUs (AMD EPYC, Intel Xeon, Intel Xeon 6975P-C).", "RPBE search for the perfect crystal's volume, in the DFT code (9 atoms): 19 s on 8 vCPUs (AMD EPYC).", "RPBE single points on r²SCAN's structures, in the DFT code, 4 runs (144 atoms): 812 to 1,761 s each on 16 vCPUs (AMD EPYC 9755, Intel Xeon)."]}